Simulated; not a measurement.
{"reaction": "Cu(dmap)2 + AlH3 → CuH(dmap) + AlH2(dmap)", "what": "Exchange of ligands in the gas: dmap on Cu changes places with H on the Al of AlH3.", "abbreviations": {"dmap": "1-dimethylamino-2-propoxide, C5H12NO"}, "about": "One reaction of two uncharged molecules in the gas. The first is a precursor for atomic layer or chemical vapour deposition, a fragment of one or the product of its earlier exchanges, and the other a co-reactant, etchant, by-product or radical that it may meet. Such reactions run where doses overlap, and are only analogues of those on a surface. The reaction was listed by rule, so the same pair may react faster in another way, and its molecules may never have been made. Each is taken as a monomer, though some, such as BH3 and many of Al's, dimerise. Formulas show which atoms are joined, and no multiple bonds.", "method": {"program": "PySCF 2.15.1, in Gaussian basis sets with density fitting. Elements beyond Kr have scalar-relativistic core potentials, and lighter ones no relativity.", "search": "The learned potential OrbMol-v2 searched each molecule's shapes, conformers and spins. It sought the path from random guesses with the bonds half made, and by drawing the free molecules together, and followed each saddle down on both sides. Isomers of one complex are taken to interconvert freely.", "structures": "The lowest few forms of each molecule and the lowest path's saddles were relaxed in ωB97X-D3(BJ), in def2-TZVP with def2-SVP on C and H. So were that path's intermediates, and the reactants' complex and the deepest one where the potential binds them by over 34 kJ/mol, in one whole spin. That functional also gave the harmonic vibrations (by finite differences), the dipoles, the Mayer bond orders and the Hirshfeld charges, whose free atoms are spherical, spin-restricted Hartree–Fock ones.", "energies": "Single points on those structures in def2-TZVPD, with no counterpoise correction. ωB97M-V is the main method, and each molecule has the spin that is lowest in it. Open shells are unrestricted, and so is a singlet saddle, pair's complex or molecule with a partly filled d shell, where ωB97X-D3(BJ) finds that lower. Those states were tested for stability only in that functional, from which the others start. The d⁰ molecules of Cr, Ru and Os were tested too, unless a doubt says otherwise, but are taken as open shells only where all four functionals prefer that by 8 kJ/mol or more, since exact exchange favours it. Other singlet molecules are restricted and untested. r²SCAN has no exact exchange, and usually puts barriers too low. Spin–orbit coupling is left out, but for the levels of free O, OH and halogen atoms, which are from separate first-order PBE0 runs in our DFT code.", "thermal_terms": "Ideal gases at 1 bar, of rigid rotors with unscaled harmonic vibrations, each in one conformer. The entropy of modes under about 100 cm⁻¹ is damped by Grimme's formula. All the methods share these terms.", "rates": "Transition-state theory from the free reactants over each saddle, with Eckart's tunnelling. That is in series with their meeting, as hard spheres 5 Å across, and with the products' parting, by detailed balance with such a meeting (or for a single product, with its falling apart at kT/h). They're forward rates, in the limit of high pressure, with any complex in a steady state. An error of 10 kJ/mol changes one eightfold at 300 °C. The shared entropies' error can be tenfold too, and isn't in the spread."}, "known_errors": ["Against measurements on small molecules, ωB97M-V missed three of our five marks. Its reaction enthalpies are off by 7 kJ/mol on average (8%) in 27 cases with no transition metal, which passed, and by 20 (24%) in 14 with one, which missed. Its 16 rates of abstraction are off threefold on average, which passed. Its 12 other rates are off twentyfold, and their changes between like cases by 106%, which missed. The worst are its only two of transition metals: Ti(NMe2)4 with NH3 is ten million times too slow, for no known reason, and Fe(CO)4 with H2, which changes spin, 20,000 times too fast. Its 20 activation energies are off by 7 kJ/mol (42%), which missed. In that order CCSD(T), which lacks that Ti case, is off by 6%, 16%, elevenfold, eightfold and 21%. Four more cases have no calculated rate. Nearly all the rates are of silanes and germanes, and none is of Mo, W, Ru, Rh or Ir, nor of an exchange between centres, a silylation, an addition to an oxo or a transfer of O.", "In 47 random cases with a rate, most of them small, a separate search from other random starts gave one over ten times higher in 1 (2%), by 300,000 times, and over ten times lower in 2.", "DFT refines only the potential's lowest saddle for a stage, unless that fails. "], "molecules": {"Cu(dmap)2": {"spin": "doublet", "reacting_bonds": ["Cu–O 1.88 Å, order 0.75; summed over that group's 2 donor atoms, 1.17"], "charges_e": ["Cu +0.57"], "dipole_D": 0.18, "symmetry_number": 2}, "AlH3": {"spin": "singlet", "reacting_bonds": ["Al–H 1.59 Å, order 0.95"], "charges_e": ["Al +0.49"], "dipole_D": 0.0, "symmetry_number": 6}, "CuH(dmap)": {"spin": "doublet", "reacting_bonds": ["Cu–H 1.52 Å, order 0.94"], "charges_e": ["Cu +0.47"], "dipole_D": 4.64, "symmetry_number": 1}, "AlH2(dmap)": {"spin": "singlet", "reacting_bonds": ["Al–O 1.75 Å, order 0.97; summed over that group's 2 donor atoms, 1.46"], "charges_e": ["Al +0.37"], "dipole_D": 5.58, "symmetry_number": 1}}, "reaction_enthalpy_at_298_K_kJ_mol": {"ωB97M-V": -92.5, "PW6B95-D3(BJ)": -93.1, "PBE0-D3(BJ)": -93.5, "r²SCAN-D4": -92.1, "range": "1.4 kJ/mol, 2% of their mean size", "signs": "agree"}, "of_which_zero_point_kJ_mol": 8.7, "reaction_entropy_at_298_K_J_mol_K": 40.5, "ωB97M-V_reaction_free_energy_at_1_bar_kJ_mol": {"100 °C": -108.2, "200 °C": -113.0, "300 °C": -117.9, "400 °C": -122.8}, "paths": [{"whole_spin": "doublet", "tries": 280, "path": "The lowest found. A lower one may exist.", "stages": [{"saddle_between": "the reactants' complex and the products' complex, by descents on the potential, whose saddle is like this one", "imaginary_mode_cm-1": "56i", "enthalpy_over_the_free_reactants_at_298_K_kJ_mol": {"ωB97M-V": -175.1, "PW6B95-D3(BJ)": -180.5, "PBE0-D3(BJ)": -179.7, "r²SCAN-D4": -180.1, "range": "5.4 kJ/mol, 3% of their mean size", "signs": "agree"}, "of_which_zero_point_kJ_mol": 16.0, "entropy_at_298_K_J_mol_K": -176.3, "parting": ["Cu–N 2.10 Å, order 0.42; summed over that group's 2 donor atoms, 0.57", "Al–H 1.71 Å, order 0.57"], "forming": ["Cu–H 1.75 Å, order 0.44", "Al–O 1.79 Å, order 0.79"], "other_bonds_between_the_two": ["Cu–Al 2.75 Å, order 0.21"], "charge_on_the_first_reactants_atoms_e": 0.28, "spin_on_them": 0.97, "structure_Å": "Cu 0.00 0.00 0.00; C -0.45 -0.51 -4.01; H 0.26 -0.64 -4.85; H -0.84 0.52 -4.04; H -1.29 -1.20 -4.17; C 0.21 -0.79 -2.67; H 0.59 -1.84 -2.70; O -0.71 -0.64 -1.63; C 1.39 0.14 -2.42; H 1.06 1.18 -2.61; H 2.25 -0.07 -3.09; N 1.81 0.07 -1.01; C 2.46 -1.22 -0.70; H 2.71 -1.24 0.37; H 1.77 -2.04 -0.91; H 3.37 -1.35 -1.30; C 2.73 1.18 -0.70; H 2.21 2.13 -0.85; H 3.05 1.12 0.34; H 3.61 1.13 -1.36; C 0.19 -1.57 4.21; H 0.08 -0.59 4.70; H 1.21 -1.94 4.39; H -0.53 -2.28 4.66; C -0.05 -1.44 2.71; H 0.05 -2.44 2.25; O 0.92 -0.61 2.10; C -1.45 -0.89 2.42; H -1.52 0.11 2.87; H -2.23 -1.53 2.88; N -1.70 -0.76 0.97; C -2.06 -2.07 0.40; H -1.24 -2.78 0.56; H -2.97 -2.45 0.88; H -2.20 -1.96 -0.68; C -2.78 0.20 0.70; H -3.73 -0.13 1.16; H -2.51 1.18 1.12; H -2.91 0.30 -0.38; Al 0.91 1.17 2.32; H 0.14 1.54 0.83; H 2.39 1.77 2.30; H -0.06 1.71 3.47"}], "lowest_complexes_found": [{"what": "the products' complex", "enthalpy_over_the_free_reactants_at_298_K_kJ_mol": {"ωB97M-V": -277.2, "PW6B95-D3(BJ)": -280.8, "PBE0-D3(BJ)": -276.7, "r²SCAN-D4": -279.1, "range": "4.1 kJ/mol, 1% of their mean size", "signs": "agree"}, "entropy_at_298_K_J_mol_K": -164.0, "parting": ["Cu–O 3.19 Å, order 0.00", "Al–H 3.85 Å, order 0.00"], "forming": ["Cu–H 1.54 Å, order 0.96", "Al–O 1.78 Å, order 0.92; summed over that group's 2 donor atoms, 1.27"], "other_bonds_between_the_two": ["Cu–Al 2.60 Å, order 0.21", "Cu–H 1.68 Å, order 0.47", "O–Al 1.85 Å, order 0.59"], "charge_on_the_first_reactants_atoms_e": 0.28, "spin_on_them": 0.72}]}], "rates": {"°C": [100, 200, 300, 400], "log10_rate_constant_cm3_per_molecule_and_s": {"ωB97M-V": [-9.4, -9.3, -9.3, -9.2], "PW6B95-D3(BJ)": [-9.4, -9.3, -9.3, -9.2], "PBE0-D3(BJ)": [-9.4, -9.3, -9.3, -9.2], "r²SCAN-D4": [-9.4, -9.3, -9.3, -9.2], "range": [0.0, 0.0, 0.0, 0.0]}, "ωB97M-V_log10_chance_per_collision": [0.0, 0.0, 0.0, 0.0], "ωB97M-V_limited_at_300_°C_by": "the reactants' meeting, so this is only a ceiling, and the need to line up can make the real rate far lower", "ωB97M-V_tunnelling_factor_at_the_highest_saddle": [1.0, 1.0, 1.0, 1.0]}, "doubts": ["Some of these results are doubtful; see the notes after them."], "notes_on_the_results": {"doubts": ["Its highest saddle lies below the free reactants in electronic energy, where transition-state theory overstates the rate. No barrier was sought on the way into the complex before it.", "At 100 °C and 1 bar a complex's free energy in ωB97M-V is 108 kJ/mol under both the free reactants' and the products'. So once collisions have cooled it the pair can be held there, and the products may come far more slowly than this rate, which counts only free reactants."]}, "run_times": ["search over shapes, conformers and spins, with the learned potential OrbMol-v2 (39 atoms): 197 s on 16 vCPUs (AMD EPYC).", "ωB97X-D3(BJ) relaxations and vibrations, and single points in four functionals, in PySCF (39 atoms): 6,426 s on 32 vCPUs (AMD EPYC).", "search over shapes, conformers and spins, with the learned potential OrbMol-v2, 3 runs (4 to 22 atoms): 13 to 82 s each on 4 vCPUs (AMD EPYC, Intel Xeon).", "ωB97X-D3(BJ) relaxations and vibrations, and single points in four functionals, in PySCF (4 atoms): 15 s on 4 vCPUs (AMD EPYC).", "ωB97X-D3(BJ) relaxations and vibrations, and single points in four functionals, in PySCF, 2 runs (21 to 22 atoms): 1,088 to 2,581 s each on 8 vCPUs (AMD EPYC).", "search for a reaction's path, with the learned potential OrbMol-v2 (43 atoms): 2,636 s on 16 vCPUs (AMD EPYC).", "ωB97X-D3(BJ) saddle search and vibrations, and single points in four functionals, in PySCF (43 atoms): 12,907 s on 32 vCPUs (AMD EPYC).", "ωB97X-D3(BJ) relaxation of a complex, its vibrations, and single points in four functionals, in PySCF, 2 runs (43 atoms): 11,125 to 12,276 s each on 32 vCPUs (AMD EPYC, Intel Xeon).", "search for a reaction's path, with the learned potential OrbMol-v2 (43 atoms): 3,579 s on 32 vCPUs (AMD EPYC)."]}